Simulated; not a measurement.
{"material": "P-3m1 La₂O₂S(0001) on Pnnm FeSe₂(010)", "family": "junctions of semiconductors and insulators", "design": {"substrate": "FeSe2", "film": "La2O2S", "fit": 1}, "method": "One abrupt interface between two stoichiometric slabs in vacuum, at 0 K, with the film strained to the substrate. Indices are on the axes of each space group's standard setting. Each crystal was relaxed beforehand in r²SCAN+rVV10 in VASP. The learned potential PET-MAD ranked its faces and endings, and with D3 chose the arrangement, and but for magnetic metals and some other magnets set the film's thinning and inner displacements and each slab's far face, which DFT holds as they are. r²SCAN+rVV10 in our DFT code (PAW, 480 eV, dipole correction) relaxed up to 6 Å on each side of the interface, and the same atoms of each slab alone, for up to three pairs of endings. The values are those of the pair with the highest work of separation less the cost of its two cuts, which is the potential's less what the bare slabs gain in DFT. Band edges are those of the unstrained bulk crystals in HSE06, plus any spin–orbit shift, lined up by the atoms' potentials in each slab's middle, and followed to the interface along any field there. The spin–orbit shifts of FeSe₂ and La₂O₂S are from r²SCAN in VASP.", "check_against_measurements": {"summary": "The valence offsets were compared with published measurements on 103 pairs, whatever face was measured, and the conduction offsets on 40, many of them derived from measured gaps. They were 0.91 and 0.93 eV off (root mean square). Half of the valence offsets were within 0.38 eV, but 19 missed by over 1 eV, and the worst by 3.9 eV. Sorted afterwards, those with a face that is said to be made neutral by a partly filled plane, or with a warning of a field, did no better than predicting no change, and those with a gap of over 6 eV were about 1.2 eV off. The work and the dipole are unchecked. About a fifth of the library was added after this comparison: most of its magnets, ordered alloys and semimetals, every crystal of over 24 atoms, and those with Pr, Nd or a noble gas.", "properties": {"valence offset": {"bar": "missed, with a mean error in a change of 0.92 eV, against a bar of 0.35 and 1.76 for predicting no change", "least_change_taken_as_resolved": "0.95 eV"}, "conduction offset": {"bar": "missed, with a mean error in a change of 0.70 eV, against a bar of 0.35 and 1.42 for predicting no change", "least_change_taken_as_resolved": "0.95 eV"}}}, "warnings": ["Nothing tests how far the two crystals would react in time, or whether this interface could be grown. Other faces, endings or oxygen contents can give very different values."], "caution": "Some of these results are doubtful; see the notes after them.", "substrate": {"formula": "FeSe2", "space_group": "Pnnm", "lattice_lengths_A": [4.77, 5.745, 3.572], "face": "(010)", "cells_in_the_ending": 1, "outer_planes_before_relaxing": "Se, Fe at 0.8 Å, Se at 1.5 Å, Se at 2.9 Å", "on_the_relaxed_bare_face": "each element's outermost atom lies at a depth of 0.0 Å for Se and 0.9 Å for Fe", "hse06_gap_eV": 1.55, "r2scan_rvv10_gap_without_spin_orbit_coupling_eV": 0.79, "spin_orbit_coupling_included": true, "bare_ionisation_energy_eV": 5.53, "bare_electron_affinity_eV": 3.98}, "film": {"formula": "La2O2S", "space_group": "P-3m1", "lattice_lengths_A": [4.042, 4.042, 6.931], "face": "(0001)", "cells_in_the_ending": 1, "outer_planes_before_relaxing": "O, La at 0.6 Å, S at 2.6 Å", "on_the_relaxed_bare_face": "each element's outermost atom lies at a depth of 0.0 Å for O, 0.5 Å for La and 2.5 Å for S", "note": "The lattice lengths are the unstrained crystal's, and the bare levels the strained film's.", "hse06_gap_eV": 4.08, "r2scan_rvv10_gap_without_spin_orbit_coupling_eV": 3.34, "spin_orbit_coupling_included": true, "bare_ionisation_energy_eV": 5.54, "bare_electron_affinity_eV": 1.46}, "fit": "7 cells of La₂O₂S(0001) on 6 of FeSe₂(010), with [1-100] along [001], in 102.2 Å² and 249 atoms; the film is strained by +2.0% and +1.1% in the plane and −1.3% along its normal", "values": {"valence_offset_eV": -1.15, "conduction_offset_eV": 1.38, "work_of_separation_J_per_m2": 0.58, "shortest_distance_across_A": 2.09, "interface_dipole_eV": -1.14, "alignment": "straddling (type I), with the lower conduction edge in FeSe₂ and the higher valence edge in FeSe₂"}, "standard_errors": {}, "definitions": {"valence_offset_eV": "The film's valence edge less the substrate's.", "conduction_offset_eV": "The film's conduction edge less the substrate's.", "work_of_separation_J_per_m2": "The energy to part the interface into two relaxed slabs, with the film still strained.", "shortest_distance_across_A": "The shortest distance between an atom of the substrate and one of the film.", "interface_dipole_eV": "How far joining raises the film's levels against the substrate's, from where a common vacuum level puts them."}, "search": ["the learned potential PET-MAD, with D3's dispersion, relaxed 32 placings, and has a work of separation of 0.62 J/m² for this one", "FeSe₂ ends, before relaxing and in one cell of its face, in Se, Fe at 0.8 Å, Se at 1.5 Å, Se at 2.9 Å", "La₂O₂S ends, before relaxing and in one cell of its face, in O, La at 0.6 Å, S at 2.6 Å"], "other_endings": [], "bonding": "shortest distance across 2.09 Å (O–Fe, the film's atom first); contacts within 1.17 times their covalent radii and 0.7 Å of both atoms' shortest: O–Fe 1.0 per nm² at 2.09 Å, La–Se 6.8 per nm² at 2.98–3.49 Å, La–Fe 2.9 per nm² at 3.62–3.90 Å", "structure": {"cell_A": [[-7.143, 0.0, 0.0], [-3.572, -14.311, 0.0], [0.0, 0.0, 56.0]], "symbols": "Se Fe Se Se Fe Se Se Fe Se Se Fe Se Se Fe Se Se Fe Se Se Fe Se Se Fe Se Se Fe Se Se Fe Se Se Fe Se Se Fe Se Se Fe Se Se Fe Se Se Fe Se Se Fe Se Se Fe Se Se Fe Se Se Fe Se Se Fe Se Se Fe Se Se Fe Se Se Fe Se Se Fe Se Se Fe Se Se Fe Se Se Fe Se Se Fe Se Se Fe Se Se Fe Se Se Fe Se Se Fe Se Se Fe Se Se Fe Se Se Fe Se Se Fe Se Se Fe Se Se Fe Se Se Fe Se Se Fe Se Se Fe Se Se Fe Se Se Fe Se Se Fe Se Se Fe Se Se Fe Se Se Fe Se Se Fe Se O La S La O O La S La O O La S La O O La S La O O La S La O O La S La O O La S La O O La S La O O La S La O O La S La O O La S La O O La S La O O La S La O O La S La O O La S La O O La S La O O La S La O O La S La O O La S La O O La S La O O La S La O", "substrate_atoms": 144, "positions_from_the_learned_potential_A": [[-7.14, -5.8, 6.63], [-5.36, -7.06, 7.53], [-7.14, -8.52, 8.11], [-5.36, -6.13, 9.54], [-7.14, -9.55, 10.3], [-5.36, -8.17, 11.04], [-7.14, -5.79, 12.41], [-5.36, -7.16, 13.16], [-7.14, -8.52, 13.91], [-5.36, -6.14, 15.28], [-7.14, -9.54, 16.04], [-5.36, -8.17, 16.79], [-7.14, -5.79, 18.16], [-5.36, -7.16, 18.91], [-7.14, -8.52, 19.66], [-5.36, -6.14, 21.03], [-7.14, -9.54, 21.78], [-5.36, -8.17, 22.53], [-7.14, -5.79, 23.9], [-5.36, -7.16, 24.65], [-7.14, -8.52, 25.39], [-5.37, -6.13, 26.82], [-7.14, -9.46, 27.41], [-5.36, -8.19, 28.25], [-7.14, -1.03, 6.63], [-5.36, -2.29, 7.53], [-7.14, -3.75, 8.11], [-5.36, -1.35, 9.54], [-7.14, -4.78, 10.3], [-5.36, -3.4, 11.04], [-7.14, -1.02, 12.41], [-5.36, -2.39, 13.16], [-7.14, -3.75, 13.91], [-5.36, -1.37, 15.28], [-7.14, -4.77, 16.04], [-5.36, -3.4, 16.79], [-7.14, -1.02, 18.16], [-5.36, -2.39, 18.91], [-7.14, -3.75, 19.66], [-5.36, -1.37, 21.03], [-7.14, -4.77, 21.78], [-5.36, -3.4, 22.53], [-7.14, -1.02, 23.9], [-5.35, -2.39, 24.65], [-7.14, -3.74, 25.38], [-5.35, -1.35, 26.81], [-7.15, -4.69, 27.39], [-5.38, -3.42, 28.21], [-3.57, -5.8, 6.63], [-1.79, -7.06, 7.53], [-3.57, -8.52, 8.11], [-1.79, -6.13, 9.54], [-3.57, -9.55, 10.3], [-8.93, -8.17, 11.04], [-3.57, -5.79, 12.41], [-1.79, -7.16, 13.16], [-3.57, -8.52, 13.91], [-1.79, -6.14, 15.28], [-3.57, -9.54, 16.04], [-8.93, -8.17, 16.79], [-3.57, -5.79, 18.16], [-1.79, -7.16, 18.91], [-3.57, -8.52, 19.66], [-1.79, -6.14, 21.03], [-3.57, -9.54, 21.78], [-8.93, -8.17, 22.53], [-3.57, -5.79, 23.91], [-8.93, -7.16, 24.65], [-3.57, -8.52, 25.4], [-1.77, -6.11, 26.81], [-3.57, -9.46, 27.44], [-8.94, -8.15, 28.26], [-3.57, -1.03, 6.63], [-1.79, -2.29, 7.53], [-3.57, -3.75, 8.11], [-1.79, -1.35, 9.54], [-3.57, -4.78, 10.3], [-1.79, -3.4, 11.04], [-3.57, -1.02, 12.41], [-1.79, -2.39, 13.16], [-3.57, -3.75, 13.91], [-1.79, -1.37, 15.28], [-3.57, -4.77, 16.04], [-1.79, -3.4, 16.79], [-3.57, -1.02, 18.16], [-1.79, -2.39, 18.91], [-3.57, -3.75, 19.66], [-1.79, -1.37, 21.03], [-3.57, -4.77, 21.78], [-1.79, -3.4, 22.53], [-3.57, -1.02, 23.9], [-1.78, -2.39, 24.65], [-3.57, -3.75, 25.41], [-1.77, -1.35, 26.81], [-3.56, -4.69, 27.45], [-1.78, -3.39, 28.3], [-7.14, -10.57, 6.63], [-5.36, -11.83, 7.53], [-7.14, -13.29, 8.11], [-5.36, -10.9, 9.54], [-3.57, -0.01, 10.3], [-5.36, -12.94, 11.04], [-7.14, -10.56, 12.41], [-5.36, -11.93, 13.16], [-7.14, -13.29, 13.91], [-5.36, -10.91, 15.28], [-3.57, 0.0, 16.04], [-5.36, -12.94, 16.79], [-7.14, -10.56, 18.16], [-5.36, -11.93, 18.91], [-7.14, -13.29, 19.66], [-5.36, -10.91, 21.03], [-3.57, 0.0, 21.78], [-5.36, -12.94, 22.53], [-7.14, -10.56, 23.9], [-5.36, -11.93, 24.65], [-7.14, -13.29, 25.4], [-5.36, -10.9, 26.82], [-7.13, -14.23, 27.43], [-5.33, -12.94, 28.29], [-3.57, -10.57, 6.63], [-8.93, -11.83, 7.53], [-3.57, -13.29, 8.11], [-8.93, -10.9, 9.54], [-7.14, -0.01, 10.3], [-8.93, -12.94, 11.04], [-3.57, -10.56, 12.41], [-8.93, -11.93, 13.16], [-3.57, -13.29, 13.91], [-8.93, -10.91, 15.28], [0.0, 0.0, 16.04], [-8.93, -12.94, 16.79], [-3.57, -10.56, 18.16], [-8.93, -11.93, 18.91], [-3.57, -13.29, 19.66], [-8.93, -10.91, 21.03], [0.0, 0.0, 21.78], [-8.93, -12.94, 22.53], [-3.57, -10.56, 23.9], [-8.93, -11.93, 24.65], [-3.57, -13.28, 25.38], [-8.91, -10.89, 26.81], [-3.57, -14.23, 27.39], [-8.95, -12.95, 28.21], [-8.23, -13.29, 49.37], [-3.47, -1.02, 48.82], [-5.85, -13.29, 46.88], [-8.23, -13.29, 44.94], [-3.46, -1.02, 44.32], [-8.23, -13.29, 42.56], [-3.46, -1.02, 41.94], [-5.84, -13.29, 40.02], [-8.22, -13.29, 38.1], [-3.46, -1.02, 37.48], [-8.23, -13.29, 35.72], [-3.47, -1.02, 35.08], [-5.86, -13.3, 33.19], [-8.24, -13.28, 31.22], [-3.52, -0.98, 30.64], [-1.08, -1.02, 49.37], [-7.04, -3.07, 48.82], [-5.85, -1.02, 46.88], [-1.09, -1.03, 44.94], [-7.03, -3.07, 44.32], [-1.08, -1.02, 42.56], [-7.03, -3.07, 41.94], [-5.84, -1.02, 40.02], [-1.08, -1.02, 38.1], [-7.03, -3.07, 37.48], [-1.08, -1.02, 35.72], [-7.03, -3.07, 35.07], [-5.82, -1.02, 33.23], [-1.1, -1.07, 31.2], [-7.0, -3.05, 30.91], [-8.23, -5.11, 49.37], [-7.04, -7.16, 48.82], [-5.85, -5.11, 46.88], [-8.23, -5.12, 44.94], [-7.03, -7.16, 44.32], [-8.23, -5.11, 42.56], [-7.03, -7.16, 41.94], [-5.84, -5.11, 40.02], [-8.22, -5.11, 38.1], [-7.03, -7.16, 37.48], [-8.23, -5.11, 35.72], [-7.03, -7.16, 35.06], [-5.82, -5.11, 33.22], [-8.21, -5.1, 31.22], [-7.0, -6.98, 30.79], [-4.66, -3.07, 49.37], [-3.47, -5.11, 48.82], [-2.27, -3.07, 46.88], [-4.66, -3.07, 44.94], [-3.46, -5.11, 44.32], [-4.65, -3.07, 42.56], [-3.46, -5.11, 41.94], [-2.27, -3.07, 40.02], [-4.65, -3.07, 38.1], [-3.46, -5.11, 37.48], [-4.65, -3.07, 35.72], [-3.47, -5.12, 35.07], [-2.29, -3.07, 33.19], [-4.67, -3.03, 31.21], [-3.54, -5.18, 30.59], [-8.23, -9.2, 49.37], [-7.04, -11.25, 48.82], [-5.85, -9.2, 46.88], [-8.23, -9.2, 44.94], [-7.03, -11.25, 44.32], [-8.23, -9.2, 42.56], [-7.03, -11.25, 41.94], [-5.84, -9.2, 40.02], [-8.22, -9.2, 38.1], [-7.03, -11.25, 37.48], [-8.23, -9.2, 35.72], [-7.03, -11.24, 35.07], [-5.83, -9.2, 33.17], [-8.24, -9.23, 31.19], [-7.08, -11.13, 30.7], [-4.66, -7.16, 49.37], [-3.47, -9.2, 48.82], [-2.27, -7.16, 46.88], [-4.66, -7.16, 44.94], [-3.46, -9.2, 44.32], [-4.65, -7.16, 42.56], [-3.46, -9.2, 41.94], [-2.27, -7.16, 40.02], [-4.65, -7.16, 38.1], [-3.46, -9.2, 37.48], [-4.65, -7.16, 35.72], [-3.47, -9.2, 35.06], [-2.29, -7.16, 33.16], [-4.68, -7.11, 31.14], [-3.44, -9.47, 30.59], [-4.66, -11.25, 49.37], [-3.47, -13.29, 48.82], [-9.42, -11.25, 46.88], [-4.66, -11.25, 44.94], [-3.46, -13.29, 44.32], [-4.65, -11.25, 42.56], [-3.46, -13.29, 41.94], [-9.41, -11.25, 40.02], [-4.65, -11.25, 38.1], [-3.46, -13.29, 37.48], [-4.65, -11.25, 35.72], [-3.46, -13.29, 35.07], [-9.42, -11.24, 33.2], [-4.66, -11.32, 31.14], [-3.45, -13.44, 30.84]], "relaxed_positions_A": [[-7.14, -5.8, 6.63], [-5.36, -7.06, 7.53], [-7.14, -8.52, 8.11], [-5.36, -6.13, 9.54], [-7.14, -9.55, 10.3], [-5.36, -8.17, 11.04], [-7.14, -5.79, 12.41], [-5.36, -7.16, 13.16], [-7.14, -8.52, 13.91], [-5.36, -6.14, 15.28], [-7.14, -9.54, 16.04], [-5.36, -8.17, 16.79], [-7.14, -5.79, 18.16], [-5.36, -7.16, 18.91], [-7.14, -8.52, 19.66], [-5.36, -6.14, 21.03], [-7.14, -9.54, 21.78], [-5.36, -8.17, 22.53], [-7.14, -5.81, 23.9], [-5.35, -7.17, 24.67], [-7.14, -8.53, 25.42], [-5.34, -6.15, 26.84], [-7.13, -9.53, 27.49], [-5.34, -8.23, 28.32], [-7.14, -1.03, 6.63], [-5.36, -2.29, 7.53], [-7.14, -3.75, 8.11], [-5.36, -1.35, 9.54], [-7.14, -4.78, 10.3], [-5.36, -3.4, 11.04], [-7.14, -1.02, 12.41], [-5.36, -2.39, 13.16], [-7.14, -3.75, 13.91], [-5.36, -1.37, 15.28], [-7.14, -4.77, 16.04], [-5.36, -3.4, 16.79], [-7.14, -1.02, 18.16], [-5.36, -2.39, 18.91], [-7.14, -3.75, 19.66], [-5.36, -1.37, 21.03], [-7.14, -4.77, 21.78], [-5.36, -3.4, 22.53], [-7.14, -1.03, 23.88], [-5.35, -2.4, 24.64], [-7.14, -3.75, 25.37], [-5.36, -1.36, 26.76], [-7.13, -4.73, 27.4], [-5.38, -3.41, 28.17], [-3.57, -5.8, 6.63], [-1.79, -7.06, 7.53], [-3.57, -8.52, 8.11], [-1.79, -6.13, 9.54], [-3.57, -9.55, 10.3], [-8.93, -8.17, 11.04], [-3.57, -5.79, 12.41], [-1.79, -7.16, 13.16], [-3.57, -8.52, 13.91], [-1.79, -6.14, 15.28], [-3.57, -9.54, 16.04], [-8.93, -8.17, 16.79], [-3.57, -5.79, 18.16], [-1.79, -7.16, 18.91], [-3.57, -8.52, 19.66], [-1.79, -6.14, 21.03], [-3.57, -9.54, 21.78], [-8.93, -8.17, 22.53], [-3.57, -5.81, 23.9], [-8.93, -7.17, 24.66], [-3.58, -8.54, 25.43], [-1.77, -6.12, 26.79], [-3.54, -9.5, 27.57], [-8.94, -8.09, 28.22], [-3.57, -1.03, 6.63], [-1.79, -2.29, 7.53], [-3.57, -3.75, 8.11], [-1.79, -1.35, 9.54], [-3.57, -4.78, 10.3], [-1.79, -3.4, 11.04], [-3.57, -1.02, 12.41], [-1.79, -2.39, 13.16], [-3.57, -3.75, 13.91], [-1.79, -1.37, 15.28], [-3.57, -4.77, 16.04], [-1.79, -3.4, 16.79], [-3.57, -1.02, 18.16], [-1.79, -2.39, 18.91], [-3.57, -3.75, 19.66], [-1.79, -1.37, 21.03], [-3.57, -4.77, 21.78], [-1.79, -3.4, 22.53], [-3.57, -1.03, 23.89], [-1.79, -2.4, 24.65], [-3.57, -3.77, 25.4], [-1.78, -1.35, 26.78], [-3.56, -4.69, 27.49], [-1.77, -3.39, 28.23], [-7.14, -10.57, 6.63], [-5.36, -11.83, 7.53], [-7.14, -13.29, 8.11], [-5.36, -10.9, 9.54], [-3.57, -0.01, 10.3], [-5.36, -12.94, 11.04], [-7.14, -10.56, 12.41], [-5.36, -11.93, 13.16], [-7.14, -13.29, 13.91], [-5.36, -10.91, 15.28], [-3.57, 0.0, 16.04], [-5.36, -12.94, 16.79], [-7.14, -10.56, 18.16], [-5.36, -11.93, 18.91], [-7.14, -13.29, 19.66], [-5.36, -10.91, 21.03], [-3.57, 0.0, 21.78], [-5.36, -12.94, 22.53], [-7.13, -10.56, 23.91], [-5.35, -11.93, 24.67], [-7.14, -13.3, 25.4], [-5.32, -10.91, 26.86], [-7.15, -14.3, 27.46], [-5.37, -13.01, 28.27], [-3.57, -10.57, 6.63], [-8.93, -11.83, 7.53], [-3.57, -13.29, 8.11], [-8.93, -10.9, 9.54], [-7.14, -0.01, 10.3], [-8.93, -12.94, 11.04], [-3.57, -10.56, 12.41], [-8.93, -11.93, 13.16], [-3.57, -13.29, 13.91], [-8.93, -10.91, 15.28], [0.0, 0.0, 16.04], [-8.93, -12.94, 16.79], [-3.57, -10.56, 18.16], [-8.93, -11.93, 18.91], [-3.57, -13.29, 19.66], [-8.93, -10.91, 21.03], [0.0, 0.0, 21.78], [-8.93, -12.94, 22.53], [-3.57, -10.55, 23.91], [-8.92, -11.93, 24.65], [-3.57, -13.28, 25.36], [-8.91, -10.89, 26.81], [-3.57, -14.26, 27.37], [-8.94, -12.96, 28.14], [-8.21, -12.95, 49.08], [-3.45, -0.68, 48.54], [-5.83, -12.94, 46.59], [-8.21, -12.95, 44.66], [-3.44, -0.68, 44.04], [-8.21, -12.94, 42.28], [-3.44, -0.68, 41.65], [-5.82, -12.94, 39.74], [-8.2, -12.94, 37.82], [-3.44, -0.68, 37.2], [-8.21, -12.94, 35.43], [-3.45, -0.68, 34.82], [-5.86, -12.96, 32.91], [-8.21, -12.95, 31.03], [-3.56, -0.66, 30.29], [-1.06, -0.68, 49.08], [-7.02, -2.72, 48.54], [-5.83, -0.68, 46.59], [-1.07, -0.68, 44.66], [-7.01, -2.72, 44.04], [-1.06, -0.68, 42.28], [-7.01, -2.72, 41.65], [-5.82, -0.68, 39.74], [-1.06, -0.68, 37.82], [-7.01, -2.72, 37.2], [-1.06, -0.68, 35.43], [-7.01, -2.71, 34.82], [-5.79, -0.67, 32.99], [-1.09, -0.72, 31.03], [-7.01, -2.63, 30.71], [-8.21, -4.77, 49.08], [-7.02, -6.81, 48.54], [-5.83, -4.77, 46.59], [-8.21, -4.77, 44.66], [-7.01, -6.81, 44.04], [-8.21, -4.77, 42.28], [-7.01, -6.81, 41.65], [-5.82, -4.77, 39.74], [-8.2, -4.77, 37.82], [-7.01, -6.81, 37.2], [-8.21, -4.77, 35.43], [-7.02, -6.81, 34.81], [-5.81, -4.75, 32.94], [-8.24, -4.71, 31.02], [-7.0, -6.51, 30.45], [-4.64, -2.72, 49.08], [-3.45, -4.77, 48.54], [-2.25, -2.72, 46.59], [-4.64, -2.72, 44.66], [-3.44, -4.77, 44.04], [-4.63, -2.72, 42.28], [-3.44, -4.77, 41.65], [-2.25, -2.72, 39.74], [-4.63, -2.72, 37.82], [-3.44, -4.77, 37.2], [-4.63, -2.72, 35.43], [-3.44, -4.77, 34.82], [-2.31, -2.73, 32.93], [-4.69, -2.62, 31.01], [-3.55, -4.83, 30.22], [-8.21, -8.86, 49.08], [-7.02, -10.9, 48.54], [-5.83, -8.86, 46.59], [-8.21, -8.86, 44.66], [-7.01, -10.9, 44.04], [-8.21, -8.85, 42.28], [-7.01, -10.9, 41.65], [-5.82, -8.86, 39.74], [-8.2, -8.85, 37.82], [-7.01, -10.9, 37.2], [-8.21, -8.85, 35.43], [-7.0, -10.91, 34.81], [-5.74, -8.87, 32.78], [-8.07, -8.96, 30.94], [-6.99, -10.78, 30.25], [-4.64, -6.81, 49.08], [-3.45, -8.86, 48.54], [-2.25, -6.81, 46.59], [-4.64, -6.81, 44.66], [-3.44, -8.86, 44.04], [-4.63, -6.81, 42.28], [-3.44, -8.85, 41.65], [-2.25, -6.81, 39.74], [-4.63, -6.81, 37.82], [-3.44, -8.86, 37.2], [-4.63, -6.81, 35.43], [-3.44, -8.85, 34.8], [-2.29, -6.84, 32.82], [-4.77, -6.58, 30.96], [-3.13, -9.89, 29.58], [-4.64, -10.9, 49.08], [-3.45, -12.95, 48.54], [-9.4, -10.9, 46.59], [-4.64, -10.9, 44.66], [-3.44, -12.94, 44.04], [-4.63, -10.9, 42.28], [-3.44, -12.94, 41.65], [-9.39, -10.9, 39.74], [-4.63, -10.9, 37.82], [-3.44, -12.94, 37.2], [-4.63, -10.9, 35.43], [-3.44, -12.94, 34.81], [-9.37, -10.83, 32.86], [-4.58, -11.09, 30.78], [-3.39, -13.14, 30.71]], "largest_force_eV_per_A": 0.04}, "notes_on_the_results": {"warnings": ["Alone, the slab of FeSe₂ has states deep in its gap, as a face that isn't fully reconstructed does. Its bare levels, the dipole and the work may therefore be far from a real surface's, and so may the line-up where the crystals hardly bond.", "The joined cell has rearranged, moving an atom of O in La₂O₂S by 1.3 Å, and another search could end elsewhere.", "The comparison with measurements had no search of the whole zone, and took every spin–orbit shift from r²SCAN, so it doesn't test how the edges of FeSe₂ are found here."]}, "run_times": ["structure search with the learned potential PET-MAD and D3 (249 atoms): 357 s on 16 vCPUs (AMD EPYC).", "r²SCAN+rVV10 potentials and edges of a bulk crystal in our DFT code, 2 runs (5 to 6 atoms): 5 to 6 s each on 16 vCPUs (AMD EPYC).", "HSE06 band edges of a bulk crystal in our DFT code, 2 runs (5 to 6 atoms): 8 to 12 s each on 16 vCPUs (AMD EPYC).", "r²SCAN+rVV10 relaxation of a slab in our DFT code, 4 runs (105 to 249 atoms): 88 to 3,775 s each on 16 vCPUs (Intel Xeon).", "r²SCAN+rVV10 single point of a slab in our DFT code, 3 runs (105 to 249 atoms): 107 to 872 s each on 16 vCPUs (Intel Xeon).", "HSE06 band edges of FeSe₂, at listed points and over the zone, in our DFT code (6 atoms): 11 s on 16 vCPUs (AMD EPYC).", "HSE06 band edges of La₂O₂S, at listed points and over the zone, in our DFT code (5 atoms): 16 s on 16 vCPUs (AMD EPYC)."]}